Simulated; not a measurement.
{"series": "Guests on sites of Si at the extrinsic stacking fault on (1 1 1) in zinc-blende SiC", "what_changes": "the guest", "about": "These values are gathered from the members' own records, and the series may have further members that aren't given here. A pair of members is compared in the methods that have both. The methods disagree on it if two put it in opposite orders, each by more than any stated margin, and it's otherwise too close to tell if one is within that margin. Signs are counted likewise. A percentage is null where the mean size is within the margin. Agreement between methods doesn't show that they're right.", "quantities": [{"quantity": "the segregation energy on the site nearest the fault's middle, in eV", "methods_and_checks": [{"for": ["B on a site of Si, at a charge of −1", "Al on a site of Si, at a charge of −1", "Sc on a site of Si, at a charge of −1", "Ga on a site of Si, at a charge of −1", "In on a site of Si, at a charge of −1", "Tl on a site of Si, at a charge of −1"], "about": "Each energy is against a site far from the fault, and is negative where the fault binds the guest. The fault is polar: in r²SCAN an electron's potential energy steps by +0.253 eV across it, as the height rises towards the cation face. So a negative guest lies 0.253 eV higher anywhere above the fault, until free carriers screen the step. Its energies are shifted to count from the crystal on the other side, with the repeated cell's own field taken out. Every method takes r²SCAN's step, so they agree more than they otherwise would. r²SCAN relaxed a member in the DFT code, with plane waves and PAW, and any other functional is a single point on that structure, scaled to its own volume but for HSE06 and TASK. No segregation energy has been checked against a measurement."}, {"for": ["C on a site of Si, neutral", "O on a site of Si, neutral", "S on a site of Si, neutral", "Ti on a site of Si, neutral", "Ge on a site of Si, neutral", "Se on a site of Si, neutral", "Zr on a site of Si, neutral", "Sn on a site of Si, neutral", "Te on a site of Si, neutral", "Hf on a site of Si, neutral", "Pb on a site of Si, neutral"], "about": "Each energy is against a site far from the fault, and is negative where the fault binds the guest. r²SCAN relaxed a member in the DFT code, with plane waves and PAW, and any other functional is a single point on that structure, scaled to its own volume but for HSE06 and TASK. No segregation energy has been checked against a measurement."}, {"for": ["N on a site of Si, at a charge of +1", "P on a site of Si, at a charge of +1", "V on a site of Si, at a charge of +1", "As on a site of Si, at a charge of +1", "Sb on a site of Si, at a charge of +1", "Bi on a site of Si, at a charge of +1"], "about": "Each energy is against a site far from the fault, and is negative where the fault binds the guest. The fault is polar: in r²SCAN an electron's potential energy steps by +0.253 eV across it, as the height rises towards the cation face. So a positive guest lies 0.253 eV higher anywhere below the fault, until free carriers screen the step. Its energies are shifted to count from the crystal on the other side, with the repeated cell's own field taken out. Every method takes r²SCAN's step, so they agree more than they otherwise would. r²SCAN relaxed a member in the DFT code, with plane waves and PAW, and any other functional is a single point on that structure, scaled to its own volume but for HSE06 and TASK. No segregation energy has been checked against a measurement."}], "members": [{"member": "B on a site of Si, at a charge of −1", "r2SCAN": 0.116, "HSE06": 0.113, "PBEsol": 0.107}, {"member": "C on a site of Si, neutral", "r2SCAN": -0.007, "HSE06": -0.009, "PBEsol": -0.013}, {"member": "N on a site of Si, at a charge of +1", "r2SCAN": 0.147, "HSE06": 0.142, "PBEsol": 0.141}, {"member": "O on a site of Si, neutral", "note": "Though O has no moment, these aren't closed shells, as two carbon atoms beside it carry opposite moments of about 0.5 μB.", "r2SCAN": 0.032, "HSE06": 0.031, "PBEsol": 0.027}, {"member": "Al on a site of Si, at a charge of −1", "r2SCAN": 0.051, "HSE06": 0.051, "PBEsol": 0.056}, {"member": "P on a site of Si, at a charge of +1", "r2SCAN": 0.156, "HSE06": 0.158, "PBEsol": 0.156}, {"member": "S on a site of Si, neutral", "note": "The lowest form found isn't the same at every site, so a lower one may have been missed at some.", "r2SCAN": 0.096, "HSE06": 0.036, "PBEsol": 0.133}, {"member": "Sc on a site of Si, at a charge of −1", "r2SCAN": -0.164, "HSE06": -0.168, "PBEsol": -0.125}, {"member": "Ti on a site of Si, neutral", "r2SCAN": -0.087, "HSE06": -0.084, "PBEsol": -0.057}, {"member": "V on a site of Si, at a charge of +1", "r2SCAN": 0.178, "HSE06": 0.188, "PBEsol": 0.204}, {"member": "Ga on a site of Si, at a charge of −1", "r2SCAN": 0.098, "HSE06": 0.095, "PBEsol": 0.102}, {"member": "Ge on a site of Si, neutral", "r2SCAN": 0.016, "HSE06": 0.015, "PBEsol": 0.016}, {"member": "As on a site of Si, at a charge of +1", "r2SCAN": 0.168, "HSE06": 0.168, "PBEsol": 0.166}, {"member": "Se on a site of Si, neutral", "note": "In HSE06 the DFT code warned of excitonic_instability. That is a numerical caution on a cell with little or no gap, and not a finding. At some sites the cell has almost no gap, so a level is partly filled, and the guest needn't have the cell's charge. The lowest form found isn't the same at every site, so a lower one may have been missed at some.", "r2SCAN": -0.081, "HSE06": -0.096, "PBEsol": 0.249}, {"member": "Zr on a site of Si, neutral", "r2SCAN": -0.216, "HSE06": -0.224, "PBEsol": -0.168}, {"member": "In on a site of Si, at a charge of −1", "r2SCAN": 0.067, "HSE06": 0.07, "PBEsol": 0.088}, {"member": "Sn on a site of Si, neutral", "r2SCAN": 0.002, "HSE06": 0.006, "PBEsol": 0.014}, {"member": "Sb on a site of Si, at a charge of +1", "r2SCAN": 0.163, "HSE06": 0.166, "PBEsol": 0.167}, {"member": "Te on a site of Si, neutral", "note": "In HSE06 the DFT code warned of excitonic_instability. That is a numerical caution on a cell with little or no gap, and not a finding. At some sites the cell has almost no gap, so a level is partly filled, and the guest needn't have the cell's charge. The lowest form found isn't the same at every site, so a lower one may have been missed at some.", "r2SCAN": 0.531, "HSE06": 0.477, "PBEsol": 0.753}, {"member": "Hf on a site of Si, neutral", "r2SCAN": -0.194, "HSE06": -0.207, "PBEsol": -0.15}, {"member": "Tl on a site of Si, at a charge of −1", "r2SCAN": 0.133, "HSE06": 0.134, "PBEsol": 0.148}, {"member": "Pb on a site of Si, neutral", "r2SCAN": 0.047, "HSE06": 0.051, "PBEsol": 0.056}, {"member": "Bi on a site of Si, at a charge of +1", "r2SCAN": 0.205, "HSE06": 0.209, "PBEsol": 0.21}], "agreement": {"margin": 0.01, "all methods": {"on_each_member's_sign": {"agree": 20, "disagree": 1, "too_close_to_tell": 2}, "on_each_pair's_order": {"agree": 216, "disagree": 23, "too_close_to_tell": 14}}, "HSE06 against r2SCAN": {"on_each_member's_sign": {"agree": 21, "disagree": 0, "too_close_to_tell": 2}, "on_each_pair's_order": {"agree": 238, "disagree": 3, "too_close_to_tell": 12}, "mean_difference": -0.00587, "mean_absolute_difference_as_percent_of_the_mean_size": 6.9, "mean_absolute_difference_in_changes_between_members_as_percent_of_their_mean_size": 8.6}, "PBEsol against r2SCAN": {"on_each_member's_sign": {"agree": 20, "disagree": 1, "too_close_to_tell": 2}, "on_each_pair's_order": {"agree": 220, "disagree": 18, "too_close_to_tell": 15}, "mean_difference": 0.0358, "mean_absolute_difference_as_percent_of_the_mean_size": 29.7, "mean_absolute_difference_in_changes_between_members_as_percent_of_their_mean_size": 35.7}}}, {"quantity": "the segregation energy on the next site, 1.6 Å from the fault's middle, in eV", "methods_and_checks": [{"for": ["B on a site of Si, at a charge of −1", "Al on a site of Si, at a charge of −1", "Sc on a site of Si, at a charge of −1", "Ga on a site of Si, at a charge of −1", "In on a site of Si, at a charge of −1", "Tl on a site of Si, at a charge of −1"], "about": "Each energy is against a site far from the fault, and is negative where the fault binds the guest. The fault is polar: in r²SCAN an electron's potential energy steps by +0.253 eV across it, as the height rises towards the cation face. So a negative guest lies 0.253 eV higher anywhere above the fault, until free carriers screen the step. Its energies are shifted to count from the crystal on the other side, with the repeated cell's own field taken out. Every method takes r²SCAN's step, so they agree more than they otherwise would. r²SCAN relaxed a member in the DFT code, with plane waves and PAW, and any other functional is a single point on that structure, scaled to its own volume but for HSE06 and TASK. No segregation energy has been checked against a measurement."}, {"for": ["C on a site of Si, neutral", "O on a site of Si, neutral", "S on a site of Si, neutral", "Ti on a site of Si, neutral", "Ge on a site of Si, neutral", "Se on a site of Si, neutral", "Zr on a site of Si, neutral", "Sn on a site of Si, neutral", "Te on a site of Si, neutral", "Hf on a site of Si, neutral", "Pb on a site of Si, neutral"], "about": "Each energy is against a site far from the fault, and is negative where the fault binds the guest. r²SCAN relaxed a member in the DFT code, with plane waves and PAW, and any other functional is a single point on that structure, scaled to its own volume but for HSE06 and TASK. No segregation energy has been checked against a measurement."}, {"for": ["N on a site of Si, at a charge of +1", "P on a site of Si, at a charge of +1", "V on a site of Si, at a charge of +1", "As on a site of Si, at a charge of +1", "Sb on a site of Si, at a charge of +1", "Bi on a site of Si, at a charge of +1"], "about": "Each energy is against a site far from the fault, and is negative where the fault binds the guest. The fault is polar: in r²SCAN an electron's potential energy steps by +0.253 eV across it, as the height rises towards the cation face. So a positive guest lies 0.253 eV higher anywhere below the fault, until free carriers screen the step. Its energies are shifted to count from the crystal on the other side, with the repeated cell's own field taken out. Every method takes r²SCAN's step, so they agree more than they otherwise would. r²SCAN relaxed a member in the DFT code, with plane waves and PAW, and any other functional is a single point on that structure, scaled to its own volume but for HSE06 and TASK. No segregation energy has been checked against a measurement."}], "members": [{"member": "B on a site of Si, at a charge of −1", "r2SCAN": 0.141, "HSE06": 0.139, "PBEsol": 0.136}, {"member": "C on a site of Si, neutral", "r2SCAN": 0.036, "HSE06": 0.032, "PBEsol": 0.035}, {"member": "N on a site of Si, at a charge of +1", "r2SCAN": 0.147, "HSE06": 0.146, "PBEsol": 0.152}, {"member": "O on a site of Si, neutral", "note": "Though O has no moment, these aren't closed shells, as two carbon atoms beside it carry opposite moments of about 0.5 μB.", "r2SCAN": 0.018, "HSE06": 0.015, "PBEsol": 0.027}, {"member": "Al on a site of Si, at a charge of −1", "r2SCAN": 0.108, "HSE06": 0.107, "PBEsol": 0.105}, {"member": "P on a site of Si, at a charge of +1", "r2SCAN": 0.138, "HSE06": 0.139, "PBEsol": 0.141}, {"member": "S on a site of Si, neutral", "note": "The lowest form found isn't the same at every site, so a lower one may have been missed at some.", "r2SCAN": 0.147, "HSE06": 0.097, "PBEsol": 0.219}, {"member": "Sc on a site of Si, at a charge of −1", "r2SCAN": 0.159, "HSE06": 0.146, "PBEsol": 0.175}, {"member": "Ti on a site of Si, neutral", "r2SCAN": 0.024, "HSE06": 0.013, "PBEsol": 0.036}, {"member": "V on a site of Si, at a charge of +1", "r2SCAN": 0.128, "HSE06": 0.119, "PBEsol": 0.141}, {"member": "Ga on a site of Si, at a charge of −1", "r2SCAN": 0.107, "HSE06": 0.105, "PBEsol": 0.105}, {"member": "Ge on a site of Si, neutral", "r2SCAN": -0.018, "HSE06": -0.018, "PBEsol": -0.017}, {"member": "As on a site of Si, at a charge of +1", "r2SCAN": 0.105, "HSE06": 0.107, "PBEsol": 0.108}, {"member": "Se on a site of Si, neutral", "note": "In HSE06 the DFT code warned of excitonic_instability. That is a numerical caution on a cell with little or no gap, and not a finding. At some sites the cell has almost no gap, so a level is partly filled, and the guest needn't have the cell's charge. The lowest form found isn't the same at every site, so a lower one may have been missed at some.", "r2SCAN": 0.225, "HSE06": 0.296, "PBEsol": 0.496}, {"member": "Zr on a site of Si, neutral", "r2SCAN": 0.037, "HSE06": 0.025, "PBEsol": 0.062}, {"member": "In on a site of Si, at a charge of −1", "r2SCAN": 0.098, "HSE06": 0.098, "PBEsol": 0.102}, {"member": "Sn on a site of Si, neutral", "r2SCAN": -0.042, "HSE06": -0.04, "PBEsol": -0.037}, {"member": "Sb on a site of Si, at a charge of +1", "r2SCAN": 0.072, "HSE06": 0.075, "PBEsol": 0.077}, {"member": "Te on a site of Si, neutral", "note": "In HSE06 the DFT code warned of excitonic_instability. That is a numerical caution on a cell with little or no gap, and not a finding. At some sites the cell has almost no gap, so a level is partly filled, and the guest needn't have the cell's charge. The lowest form found isn't the same at every site, so a lower one may have been missed at some.", "r2SCAN": 0.523, "HSE06": 0.462, "PBEsol": 0.795}, {"member": "Hf on a site of Si, neutral", "r2SCAN": 0.032, "HSE06": 0.021, "PBEsol": 0.054}, {"member": "Tl on a site of Si, at a charge of −1", "r2SCAN": 0.11, "HSE06": 0.112, "PBEsol": 0.119}, {"member": "Pb on a site of Si, neutral", "r2SCAN": -0.046, "HSE06": -0.043, "PBEsol": -0.038}, {"member": "Bi on a site of Si, at a charge of +1", "r2SCAN": 0.055, "HSE06": 0.06, "PBEsol": 0.063}], "agreement": {"margin": 0.01, "all methods": {"on_each_member's_sign": {"agree": 23, "disagree": 0}, "on_each_pair's_order": {"agree": 213, "disagree": 7, "too_close_to_tell": 33}}, "HSE06 against r2SCAN": {"on_each_member's_sign": {"agree": 23, "disagree": 0}, "on_each_pair's_order": {"agree": 219, "disagree": 2, "too_close_to_tell": 32}, "mean_difference": -0.00396, "mean_absolute_difference_as_percent_of_the_mean_size": 10.7, "mean_absolute_difference_in_changes_between_members_as_percent_of_their_mean_size": 17.8}, "PBEsol against r2SCAN": {"on_each_member's_sign": {"agree": 23, "disagree": 0}, "on_each_pair's_order": {"agree": 225, "disagree": 1, "too_close_to_tell": 27}, "mean_difference": 0.0327, "mean_absolute_difference_as_percent_of_the_mean_size": 30.8, "mean_absolute_difference_in_changes_between_members_as_percent_of_their_mean_size": 49.3}}}]}